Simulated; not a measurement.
{"property": "cleavage with guests", "host": "MoSi2", "host_structure": "C11b", "plane": "(0 0 1)", "guest": "Si on Mo sites", "coverage": "2.44 per nm², which is 1 in 4 of the plane's own cells", "series": ["The cleavage of C11b MoSi2 on (0 0 1), with guests on Mo sites, 1 in 4 cells", "The cleavage of C11b MoSi2 on (0 0 1), with Si on Mo sites"], "definition": "The guests lie in an ordered sheet at the cut. The work of separation is the energy to part the crystal at a cut, per unit area, and so is the sum of the two new faces' energies. The rigid one moves the two sides apart with no atom relaxed, and the traction is its slope with the opening. The relaxed work's change for each guest is the guest's energy on the new face less that in the crystal, which is the segregation energy in Rice and Wang's theory of embrittlement. A negative one weakens the crystal. The number of guests is fixed, as in a fast fracture, and every cell is neutral. The relaxed work takes them from their lowest form in the crystal to their lowest on a face, and the rigid one parts the crystal as it has relaxed around them. The rigid values are those of one cut. The cut one layer further along, or one that leaves the guests on the other half, can be weaker. Other defects of the same atoms in the crystal, such as an interstitial guest beside a vacancy, weren't searched, and may be lower. The z axis is the plane's normal, so a slab's upper face is (0 0 1).", "method": "r²SCAN in VASP 6.6.1 (a patched build), on 36 sites that are 11.7 Å thick, in a cell of 6.40 × 6.40 Å, with about 12.5 Å of vacuum once they're apart. The learned potential PET-MAD ranked the plane's cuts, of which r²SCAN's lowest was taken, and searched the clean faces for a reconstruction in this cell. It then relaxed the guest from the faces' outermost Mo sites, and from each sort of Mo site in the crystal, in 22 relaxations. r²SCAN relaxed the lowest forms, and every value and structure here is DFT's. In the crystal the plane's lattice and the cell's lean were held, and its height relaxed on the coarser mesh, so the traction at no opening isn't quite zero. The guest was given no moment of its own in its relaxations. In the guest's relaxations, the host's own atoms were given moments only on a face whose clean form has some. Proposed forms in which a layer peels off were left out, since in a metastable crystal they begin another phase. So were clean faces on which the search's heat or hard shakes had put an atom on another element's site, or sunk one metal below another, which takes diffusion. The slab's middle, with 12 of its atoms, was held as in the crystal. The rest was relaxed on 16 k-points, and the energy is on 49 k-points, with Methfessel–Paxton smearing of 0.2 eV and, where its faces differ, a dipole correction. A relaxation had that only if the slab has a gap and its two vacuum levels differ by over 1 eV. The closed cell has the same points in the plane, and its cut was opened by lengthening its third vector, with fewer points along that as it opens, which can move the curve's tail by up to 3% of the work. All values are from plane waves to 600 eV and the PAW datasets Mo_sv_GW and Si. Stresses were corrected for the basis's Pulay stress. Moments, parallel on each face, were tried on any d elements among the atoms that lose bonds. A magnetic state is given if it's over 4 meV lower, so where moments are just setting in, a traction can be too high by a few per cent of the peak. PBEsol, RPBE and r²SCAN+rVV10 repeated the key energies, and the traction at r²SCAN's peak, as single points on its structures, strained to their own lattices, but for r²SCAN+rVV10, which is on r²SCAN's. The other functionals had the starting moments of r²SCAN's magnetic states, and tried no others. Bader's charges are from critic2. Neighbours are listed out to 3.14 Å, or to 1.22 times the nearest one's distance if that is more, and gaps are those on the k-mesh. There is no spin–orbit coupling, zero-point motion or temperature.", "known_errors": "Values of this sort haven't been checked against measurements. In a few tests, a finer k-mesh, a thicker slab or single points in a second code, our DFT code, moved a guest's change in the relaxed work by about 0.01 eV, or under 1% of its cell's work. A harder search of 9 random cases moved none by over 0.01 eV. Those forms are included, but a face, or a guest on a site, may have a lower one too. The changes in the rigid work and the traction depend far more on the guest's form, and on how it lies to the cut: with N in AlN, two equally low forms give the first as 0.0 and −1.0 eV. ", "change_in_the_relaxed_work_eV_per_guest": {"r2SCAN": -2.93, "PBEsol": -2.66, "RPBE": -2.65, "r2SCAN+rVV10": -2.95}, "agreement_on_that_change": "The methods agree on the sign. They span 0.3 eV, or 11% of their mean size.", "change_in_the_relaxed_work_percent": {"r2SCAN": -23.2, "PBEsol": -19.8, "RPBE": -23.4, "r2SCAN+rVV10": -21.0}, "change_in_the_rigid_work_eV_per_guest": {"r2SCAN": -2.49, "PBEsol": -2.4, "RPBE": -2.35, "r2SCAN+rVV10": -2.52}, "change_in_the_peak_traction_percent": {"r2SCAN": -18.9, "PBEsol": -19.0, "RPBE": -19.9, "r2SCAN+rVV10": -18.6}, "agreement_on_the_traction's_change": "The methods agree on the sign. They span 1.3 percentage points, or 7% of their mean size.", "relaxed_work_of_separation_J_per_m2": {"with_guests": {"r2SCAN": 3.78, "PBEsol": 4.23, "RPBE": 3.33, "r2SCAN+rVV10": 4.32}, "clean": {"r2SCAN": 4.93, "PBEsol": 5.27, "RPBE": 4.35, "r2SCAN+rVV10": 5.48}}, "peak_traction_GPa": {"with_guests": {"r2SCAN": 28.7, "PBEsol": 29.0, "RPBE": 25.8, "r2SCAN+rVV10": 29.6}, "clean": {"r2SCAN": 35.4, "PBEsol": 35.8, "RPBE": 32.2, "r2SCAN+rVV10": 36.3}}, "cut": {"bonds_broken_in_the_cell": "8 Mo–Si of 2.62 Å, 16 Si–Si of 2.63 Å", "outermost_atoms": "4 Si on both faces", "gap_between_its_atomic_planes_ang": 1.33}, "perfect_crystal_r2SCAN": {"space_group": "I4/mmm (139)", "conventional_cell_to_which_the_indices_refer": {"a_ang": 3.202, "c_ang": 7.817}, "atoms": [{"element": "Si", "neighbours_ang": "1 Si at 2.575, 4 Mo at 2.605, 1 Mo at 2.621, 4 Si at 2.628", "bader_charge_e": -0.05}, {"element": "Mo", "neighbours_ang": "8 Si at 2.605, 2 Si at 2.621", "bader_charge_e": 0.09}]}, "guest_in_the_crystal_r2SCAN": {"distance_from_the_cut's_middle_ang": 1.96, "neighbours_ang": "2 Si at 2.611, 8 Si at 2.636", "bader_charge_e": 0.14, "expansion_along_the_normal_ang": -0.01, "starts_on_the_coarser_mesh": [{"start": "one of the search's", "ended": "as the one given"}], "structure": {"cell_ang": [[6.404, 0.0, 0.0], [0.0, 6.404, 0.0], [-1.601, -1.601, 11.716]], "atoms_ang": ["Si -0.001 0.000 0.662", "Mo 1.604 -1.598 1.946", "Si 0.002 -0.003 3.243", "Si 1.604 -1.598 4.558", "Mo 3.200 -3.198 5.863", "Si 1.601 -1.601 7.144", "Si 3.182 -3.180 8.467", "Si 3.180 -3.182 11.059", "Si 0.000 3.202 0.658", "Mo 1.603 1.597 1.947", "Si 0.002 3.204 3.241", "Si 1.604 1.599 4.568", "Mo 3.200 -0.003 5.864", "Si 1.601 1.602 7.148", "Si 3.181 -0.021 8.470", "Mo 4.803 -1.601 9.763", "Si 3.178 -0.024 11.062", "Si 3.202 0.000 0.667", "Mo 4.799 -1.599 1.947", "Si 3.199 -0.003 3.252", "Si 4.801 -1.598 4.568", "Mo 6.407 -3.199 5.860", "Si 4.804 -1.601 7.148", "Si 6.428 -3.178 8.464", "Mo 8.005 -4.803 9.763", "Si 6.426 -3.181 11.056", "Si 3.202 3.201 0.662", "Mo 4.800 1.598 1.951", "Si 3.199 3.204 3.243", "Si 4.801 1.599 4.569", "Mo 6.408 -0.002 5.863", "Si 4.803 1.601 7.152", "Si 6.426 -0.021 8.467", "Mo 8.005 -1.601 9.763", "Si 6.425 -0.022 11.059", "Si 4.803 -4.803 9.763"]}}, "guest_on_a_face_r2SCAN": {"face": "upper", "height_over_the_host's_outermost_atom_ang": -1.52, "neighbours_ang": "2 Si at 2.438, 2 Si at 2.484, 1 Si at 2.522, 1 Mo at 2.587, 2 Si at 2.681, 2 Si at 2.925", "bader_charge_e": -0.17, "work_function_eV": {"upper_face": 4.63, "lower_face": 4.6}, "starts_on_the_coarser_mesh": [{"start": "one of the search's", "ended": "as the one given"}], "structure": {"cell_ang": [[6.404, 0.0, 0.0], [0.0, 6.404, 0.0], [0.0, 0.0, 22.9]], "atoms_ang": ["Si 0.001 0.002 6.349", "Mo 1.603 -1.601 7.578", "Si 0.005 -0.002 8.838", "Si 1.603 -1.601 10.159", "Mo 3.204 -3.202 11.446", "Si 1.603 -1.601 12.734", "Si 3.069 -3.116 14.036", "Si 2.978 -3.118 16.739", "Si -0.001 3.200 6.349", "Mo 1.603 1.600 7.585", "Si 0.003 3.204 8.840", "Si 1.603 1.601 10.159", "Mo 3.204 0.000 11.446", "Si 1.603 1.601 12.734", "Si 3.167 -0.075 14.048", "Mo 4.805 -1.772 15.337", "Si 3.558 0.270 16.422", "Si 3.205 0.002 6.349", "Mo 4.805 -1.600 7.584", "Si 3.201 -0.002 8.838", "Si 4.805 -1.601 10.159", "Mo 6.406 -3.202 11.446", "Si 4.805 -1.601 12.734", "Si 6.541 -3.116 14.036", "Mo 8.007 -4.812 15.320", "Si 6.632 -3.118 16.739", "Si 3.207 3.200 6.349", "Mo 4.805 1.600 7.589", "Si 3.203 3.204 8.840", "Si 4.805 1.601 10.159", "Mo 6.406 0.000 11.446", "Si 4.805 1.601 12.734", "Si 6.443 -0.075 14.048", "Mo 8.007 -1.578 15.316", "Si 6.052 0.270 16.422", "Si 4.805 -4.356 15.216"]}}, "clean_slab_r2SCAN": {"work_function_eV": 4.6, "largest_move_from_the_crystal's_sites_ang": 0.11}, "rigid_opening_with_guests_r2SCAN": {"columns": ["opening_ang", "energy_J_per_m2", "traction_GPa"], "rows": ["0 | 0.0 | -0.1", "0.25 | 0.347 | 23.4", "0.45 | 0.878 | 28.4", "0.52 | 1.078 | 28.7", "0.65 | 1.447 | 28.0", "0.9 | 2.107 | 24.8", "1.4 | 3.102 | 14.3", "2.2 | 3.73 | 4.23", "apart | 4.066 | –"]}, "rigid_opening_clean_r2SCAN": {"columns": ["opening_ang", "energy_J_per_m2", "traction_GPa"], "rows": ["0 | 0.0 | 0.0", "0.25 | 0.401 | 27.4", "0.45 | 1.034 | 34.5", "0.58 | 1.489 | 35.4", "0.65 | 1.736 | 35.1", "0.9 | 2.577 | 31.8", "1.4 | 3.857 | 18.7", "2.2 | 4.687 | 5.09", "apart | 5.039 | –"]}, "run_times": ["r²SCAN relaxation of the crystal, in VASP (3 atoms): 440 s on 16 vCPUs (AMD EPYC).", "a search of cuts and their faces on the learned potential PET-MAD (9 atoms): 59 s on 16 vCPUs (Intel Xeon).", "r²SCAN relaxation of a slab, in VASP (9 atoms): 159 s on 16 vCPUs (Intel Xeon).", "r²SCAN trial of moments, in VASP (9 atoms): 284 s on 16 vCPUs (AMD EPYC).", "r²SCAN relaxation of a slab, from a shake, in VASP (9 atoms): 330 s on 16 vCPUs (AMD EPYC).", "a search of faces in a wider cell on the learned potential PET-MAD (36 atoms): 459 s on 16 vCPUs (AMD EPYC).", "r²SCAN relaxation of a slab, in VASP, 2 runs (36 atoms): 299 to 2,887 s each on 32 vCPUs (AMD EPYC).", "r²SCAN trial of moments, in VASP (36 atoms): 1,728 s on 32 vCPUs (AMD EPYC).", "r²SCAN relaxation of a slab, from a shake, in VASP (36 atoms): 1,895 s on 32 vCPUs (AMD EPYC).", "a search of a guest's sites on the learned potential PET-MAD (36 atoms): 93 s on 16 vCPUs (Intel Xeon).", "r²SCAN single point of the closed cell, in VASP, 3 runs (36 atoms): 225 to 689 s each on 32 vCPUs (AMD EPYC, Intel Xeon).", "r²SCAN single point of a slab, in VASP, 4 runs (36 atoms): 482 to 2,821 s each on 32 vCPUs (AMD EPYC, Intel Xeon).", "r²SCAN single point of a partly opened cut, in VASP, 14 runs (36 atoms): 413 to 891 s each on 32 vCPUs (AMD EPYC, Intel Xeon).", "PBEsol relaxation of the crystal, in VASP (3 atoms): 74 s on 16 vCPUs (AMD EPYC).", "PBEsol single point of the closed cell, in VASP, 2 runs (36 atoms): 348 to 426 s each on 32 vCPUs (AMD EPYC).", "PBEsol single point of a slab, in VASP, 4 runs (36 atoms): 273 to 448 s each on 32 vCPUs (AMD EPYC, Intel Xeon).", "PBEsol single point of a partly opened cut, in VASP, 2 runs (36 atoms): 369 to 374 s each on 32 vCPUs (AMD EPYC).", "RPBE relaxation of the crystal, in VASP (3 atoms): 117 s on 16 vCPUs (AMD EPYC).", "RPBE single point of the closed cell, in VASP, 2 runs (36 atoms): 337 to 468 s each on 32 vCPUs (AMD EPYC).", "RPBE single point of a slab, in VASP, 4 runs (36 atoms): 384 to 747 s each on 32 vCPUs (AMD EPYC).", "RPBE single point of a partly opened cut, in VASP, 2 runs (36 atoms): 376 to 427 s each on 32 vCPUs (AMD EPYC, Intel Xeon).", "r²SCAN+rVV10 single point of the closed cell, in VASP, 2 runs (36 atoms): 371 to 482 s each on 32 vCPUs (AMD EPYC).", "r²SCAN+rVV10 single point of a slab, in VASP, 4 runs (36 atoms): 496 to 1,218 s each on 32 vCPUs (AMD EPYC, Intel Xeon).", "r²SCAN+rVV10 single point of a partly opened cut, in VASP, 2 runs (36 atoms): 712 to 942 s each on 32 vCPUs (AMD EPYC, Intel Xeon).", "r²SCAN relaxation of the crystal with its guest, in VASP (36 atoms): 545 s on 32 vCPUs (Intel Xeon)."]}